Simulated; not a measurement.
{"material": "P-3m1 HfS₂(0001) on R3m MoS₂(0001)", "family": "junctions of semiconductors and insulators", "design": {"substrate": "MoS2 R3m", "film": "HfS2", "fit": 1}, "method": "One abrupt interface between two stoichiometric slabs in vacuum, at 0 K, with the film strained to the substrate. Indices are on the axes of each space group's standard setting. Each crystal was relaxed beforehand in r²SCAN+rVV10 in VASP. The learned potential PET-MAD ranked its faces and endings, and with D3 chose the arrangement, and but for magnetic metals and some other magnets set the film's thinning and inner displacements and each slab's far face, which DFT holds as they are. r²SCAN+rVV10 in our DFT code (PAW, 480 eV, dipole correction) relaxed up to 6 Å on each side of the interface, and the same atoms of each slab alone, for up to three pairs of endings. The values are those of the pair with the highest work of separation less the cost of its two cuts, which is the potential's less what the bare slabs gain in DFT. Band edges are those of the unstrained bulk crystals in HSE06, plus any spin–orbit shift from r²SCAN in VASP, lined up by the atoms' potentials in each slab's middle, and followed to the interface along any field there.", "check_against_measurements": {"summary": "The valence offsets were compared with published measurements on 103 pairs, whatever face was measured, and the conduction offsets on 40, many of them derived from measured gaps. They were 0.91 and 0.93 eV off (root mean square). Half of the valence offsets were within 0.38 eV, but 19 missed by over 1 eV, and the worst by 3.9 eV. Sorted afterwards, those with a face that is said to be made neutral by a partly filled plane, or with a warning of a field, did no better than predicting no change, and those with a gap of over 6 eV were about 1.2 eV off. The work and the dipole are unchecked. About a fifth of the library was added after this comparison: most of its magnets, ordered alloys and semimetals, every crystal of over 24 atoms, and those with Pr, Nd or a noble gas.", "properties": {"valence offset": {"bar": "missed, with a mean error in a change of 0.92 eV, against a bar of 0.35 and 1.76 for predicting no change", "least_change_taken_as_resolved": "0.95 eV"}, "conduction offset": {"bar": "missed, with a mean error in a change of 0.70 eV, against a bar of 0.35 and 1.42 for predicting no change", "least_change_taken_as_resolved": "0.95 eV"}}}, "known_limit": "Our DFT code often warns that a k-mesh, which is shifted off Γ, lacks the crystal's symmetry. For 107 bulk crystals with that warning, the HSE06 gaps were within 0.1 eV of VASP's. Its effect on the slabs is untested.", "warnings": ["Nothing tests how far the two crystals would react in time, or whether this interface could be grown. Other faces, endings or oxygen contents can give very different values."], "substrate": {"formula": "MoS2", "space_group": "R3m", "lattice_lengths_A": [3.178, 3.178, 18.608], "face": "(0001)", "cells_in_the_ending": 1, "outer_planes_before_relaxing": "S, Mo at 1.6 Å", "on_the_relaxed_bare_face": "each element's outermost atom lies at a depth of 0.0 Å for S and 1.6 Å for Mo", "hse06_gap_eV": 1.41, "r2scan_rvv10_gap_without_spin_orbit_coupling_eV": 1.02, "spin_orbit_coupling_included": true, "bare_ionisation_energy_eV": 5.74, "bare_electron_affinity_eV": 4.33}, "film": {"formula": "HfS2", "space_group": "P-3m1", "lattice_lengths_A": [3.63, 3.63, 5.885], "face": "(0001)", "cells_in_the_ending": 1, "outer_planes_before_relaxing": "S, Hf at 1.4 Å, S at 2.9 Å", "on_the_relaxed_bare_face": "each element's outermost atom lies at a depth of 0.0 Å for S and 1.4 Å for Hf", "note": "The lattice lengths are the unstrained crystal's, and the bare levels the strained film's.", "hse06_gap_eV": 1.85, "r2scan_rvv10_gap_without_spin_orbit_coupling_eV": 1.33, "spin_orbit_coupling_included": true, "bare_ionisation_energy_eV": 6.87, "bare_electron_affinity_eV": 5.03}, "fit": "3 cells of HfS₂(0001) on 4 of MoS₂(0001), with [01-10] along [1-210], in 35.0 Å² and 84 atoms; the film is strained by +1.1% and +1.1% in the plane and −0.6% along its normal", "values": {"valence_offset_eV": -1.12, "conduction_offset_eV": -0.69, "work_of_separation_J_per_m2": 0.28, "shortest_distance_across_A": 3.44, "interface_dipole_eV": 0.01, "alignment": "staggered (type II), with the lower conduction edge in HfS₂ and the higher valence edge in MoS₂"}, "standard_errors": {}, "definitions": {"valence_offset_eV": "The film's valence edge less the substrate's.", "conduction_offset_eV": "The film's conduction edge less the substrate's.", "work_of_separation_J_per_m2": "The energy to part the interface into two relaxed slabs, with the film still strained.", "shortest_distance_across_A": "The shortest distance between an atom of the substrate and one of the film.", "interface_dipole_eV": "How far joining raises the film's levels against the substrate's, from where a common vacuum level puts them."}, "search": ["the learned potential PET-MAD, with D3's dispersion, relaxed 32 placings, and has a work of separation of 0.34 J/m² for this one", "MoS₂ ends, before relaxing and in one cell of its face, in S, Mo at 1.6 Å", "HfS₂ ends, before relaxing and in one cell of its face, in S, Hf at 1.4 Å, S at 2.9 Å"], "other_endings": [], "bonding": "shortest distance across 3.44 Å (S–S, the film's atom first); contacts within 1.17 times their covalent radii and 0.7 Å of both atoms' shortest: none", "structure": {"cell_A": [[6.355, 0.0, 0.0], [-3.178, 5.504, 0.0], [0.0, 0.0, 60.48]], "symbols": "S Mo S S Mo S S Mo S S Mo S S Mo S S Mo S S Mo S S Mo S S Mo S S Mo S S Mo S S Mo S S Mo S S Mo S S Mo S S Mo S S Hf S S Hf S S Hf S S Hf S S Hf S S Hf S S Hf S S Hf S S Hf S S Hf S S Hf S S Hf S", "substrate_atoms": 48, "positions_from_the_learned_potential_A": [[1.59, 0.93, 7.63], [1.59, 2.76, 9.18], [1.59, 0.93, 10.73], [-0.0, 0.0, 13.77], [-0.0, 1.83, 15.32], [0.0, 0.0, 16.88], [-0.0, 1.83, 19.97], [1.59, 0.92, 21.53], [0.0, 1.83, 23.08], [1.59, 0.91, 26.11], [1.59, 2.74, 27.66], [1.58, 0.91, 29.22], [-0.0, 3.68, 7.63], [3.18, 0.01, 9.18], [-0.0, 3.68, 10.73], [4.77, 2.75, 13.77], [-1.59, 4.59, 15.32], [-1.59, 2.75, 16.88], [-1.59, 4.59, 19.97], [-0.0, 3.67, 21.53], [-1.59, 4.59, 23.08], [0.0, 3.66, 26.11], [0.0, 5.5, 27.67], [0.0, 3.67, 29.22], [4.76, 0.93, 7.63], [-1.59, 2.76, 9.18], [4.76, 0.93, 10.73], [3.18, 0.0, 13.77], [3.18, 1.83, 15.32], [3.18, 0.0, 16.88], [3.18, 1.83, 19.97], [4.77, 0.92, 21.53], [3.18, 1.83, 23.08], [4.77, 0.91, 26.11], [4.77, 2.74, 27.67], [4.77, 0.91, 29.23], [3.18, 3.68, 7.63], [-0.0, 0.01, 9.18], [3.18, 3.68, 10.73], [1.59, 2.75, 13.77], [1.59, 4.59, 15.32], [1.59, 2.75, 16.88], [1.59, 4.59, 19.97], [3.18, 3.67, 21.53], [1.59, 4.59, 23.08], [3.18, 3.66, 26.11], [3.18, 5.49, 27.67], [3.18, 3.65, 29.22], [-1.6, 4.51, 52.85], [0.51, 4.51, 51.44], [-0.55, 2.68, 50.02], [-1.6, 4.52, 47.01], [0.52, 4.52, 45.59], [-0.54, 2.68, 44.18], [-1.6, 4.52, 41.16], [0.52, 4.52, 39.74], [-0.54, 2.68, 38.32], [-1.6, 4.52, 35.32], [0.52, 4.52, 33.91], [-0.54, 2.68, 32.49], [4.75, 0.84, 52.85], [0.51, 0.84, 51.44], [2.63, 4.51, 50.02], [4.75, 0.85, 47.01], [0.52, 0.85, 45.59], [2.63, 4.52, 44.18], [4.75, 0.85, 41.16], [0.52, 0.85, 39.74], [2.63, 4.52, 38.32], [4.76, 0.85, 35.32], [0.52, 0.85, 33.92], [2.63, 4.53, 32.49], [1.57, 2.68, 52.85], [3.69, 2.67, 51.44], [2.63, 0.84, 50.02], [1.58, 2.68, 47.01], [3.69, 2.68, 45.59], [2.63, 0.85, 44.18], [1.58, 2.68, 41.16], [3.69, 2.68, 39.74], [2.63, 0.85, 38.32], [1.58, 2.69, 35.32], [3.7, 2.69, 33.91], [2.64, 0.85, 32.49]], "relaxed_positions_A": [[1.59, 0.93, 7.63], [1.59, 2.76, 9.18], [1.59, 0.93, 10.73], [0.0, 0.0, 13.77], [0.0, 1.83, 15.32], [0.0, 0.0, 16.88], [0.0, 1.83, 19.97], [1.59, 0.92, 21.53], [0.0, 1.83, 23.08], [1.58, 0.91, 26.12], [1.59, 2.74, 27.67], [1.58, 0.91, 29.22], [-0.0, 3.68, 7.63], [3.18, 0.01, 9.18], [-0.0, 3.68, 10.73], [4.77, 2.75, 13.77], [-1.59, 4.59, 15.32], [-1.59, 2.75, 16.88], [-1.59, 4.59, 19.97], [0.0, 3.67, 21.53], [-1.59, 4.59, 23.08], [0.0, 3.66, 26.12], [-0.0, 5.5, 27.67], [0.0, 3.67, 29.22], [4.76, 0.93, 7.63], [-1.59, 2.76, 9.18], [4.76, 0.93, 10.73], [3.18, 0.0, 13.77], [3.18, 1.83, 15.32], [3.18, 0.0, 16.88], [3.18, 1.83, 19.97], [4.77, 0.92, 21.53], [3.18, 1.83, 23.08], [4.77, 0.91, 26.12], [4.77, 2.74, 27.67], [4.77, 0.91, 29.23], [3.18, 3.68, 7.63], [-0.0, 0.01, 9.18], [3.18, 3.68, 10.73], [1.59, 2.75, 13.77], [1.59, 4.59, 15.32], [1.59, 2.75, 16.88], [1.59, 4.59, 19.97], [3.18, 3.67, 21.53], [1.59, 4.59, 23.08], [3.18, 3.66, 26.12], [3.18, 5.49, 27.67], [3.18, 3.65, 29.22], [-1.6, 4.52, 52.88], [0.52, 4.51, 51.46], [-0.55, 2.68, 50.05], [-1.6, 4.52, 47.04], [0.52, 4.52, 45.62], [-0.54, 2.68, 44.2], [-1.6, 4.52, 41.19], [0.52, 4.52, 39.77], [-0.54, 2.68, 38.35], [-1.6, 4.52, 35.34], [0.52, 4.52, 33.93], [-0.54, 2.68, 32.51], [4.75, 0.85, 52.88], [0.52, 0.84, 51.46], [2.63, 4.52, 50.05], [4.76, 0.85, 47.04], [0.52, 0.85, 45.62], [2.64, 4.52, 44.2], [4.76, 0.85, 41.19], [0.52, 0.85, 39.77], [2.64, 4.52, 38.35], [4.76, 0.85, 35.35], [0.52, 0.85, 33.93], [2.63, 4.52, 32.51], [1.58, 2.68, 52.88], [3.69, 2.68, 51.46], [2.63, 0.85, 50.05], [1.58, 2.69, 47.04], [3.7, 2.68, 45.62], [2.64, 0.85, 44.2], [1.58, 2.69, 41.19], [3.7, 2.68, 39.77], [2.64, 0.85, 38.35], [1.58, 2.68, 35.34], [3.7, 2.68, 33.92], [2.64, 0.85, 32.51]], "largest_force_eV_per_A": 0.016}, "run_times": ["structure search with the learned potential PET-MAD and D3 (84 atoms): 179 s on 16 vCPUs (AMD EPYC).", "r²SCAN+rVV10 potentials and edges of a bulk crystal in our DFT code, 2 runs (3 atoms): 5 to 9 s each on 16 vCPUs (AMD EPYC).", "HSE06 band edges of a bulk crystal in our DFT code, 2 runs (3 atoms): 8 to 17 s each on 16 vCPUs (AMD EPYC).", "r²SCAN+rVV10 relaxation of a slab in our DFT code, 3 runs (36 to 84 atoms): 24 to 196 s each on 16 vCPUs (AMD EPYC).", "r²SCAN+rVV10 single point of a slab in our DFT code, 3 runs (36 to 84 atoms): 15 to 85 s each on 16 vCPUs (AMD EPYC)."]}